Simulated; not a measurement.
{"series": "Diffusion of Ti along interfaces of Ir (fcc)", "what_changes": "the liner or cap", "about": "These values are gathered from the members' own records, and the series may have further members that aren't given here. A pair of members is compared in the methods that have both. The methods disagree on it if two put it in opposite orders, each by more than any stated margin, and it's otherwise too close to tell if one is within that margin. Signs are counted likewise. A percentage is null where the mean size is within the margin. Agreement between methods doesn't show that they're right.", "quantities": [{"quantity": "activation energy in the easiest direction, in eV", "methods_and_checks": ["r²SCAN forms and saddles in the DFT code, from a learned potential's search, with the other methods as single points on those structures, scaled to their own lattices. They're at 0 K, with one defect in a small periodic cell. Each activation energy counts from the lowest state in its own cell, so an interface that binds the mover can have a higher one than the crystal and still carry more. H, B, C, N and O were made to travel only as interstitials. Guests weren't tried inside the liner or cap. This sort missed its lab check, of activation energies along wires' interfaces. Differences between liners or caps were off by 0.39 eV, or 128% of their measured size. Real liners and caps are often amorphous, and ours are crystals."], "members": [{"member": "coincidence interface of Ir(111) with N-terminated TiN(111)", "r²SCAN": 2.36, "PBEsol": 2.5, "RPBE": 2.19}, {"member": "coincidence interface of Ir(111) with O-terminated α-quartz SiO2(0001)", "r²SCAN": 2.15, "PBEsol": 1.96, "RPBE": 1.87}, {"member": "coincidence interface of Ir(111) with Si-terminated 3C-SiC(111)", "r²SCAN": 4.09, "PBEsol": 4.36, "RPBE": 3.81}, {"member": "coincidence interface of Ir(111) with Ta-terminated WC-type TaN(0001)", "r²SCAN": 3.58, "PBEsol": 3.89, "RPBE": 3.33}, {"member": "coincidence interface of Ir(111) with Ti-terminated TiN(111)", "note": "For Ti in place of Ir, with one Ir vacancy, at the interface: the host can rebuild around it into a structure that is 0.92 eV lower in r²SCAN, at the relaxations' settings. That was set aside, so its forms here are only metastable, and a route through rebuilt ones might have a lower top.", "r²SCAN": 3.86, "PBEsol": 4.15, "RPBE": 3.6}, {"member": "coincidence interface of Ir(111) with β-Si3N4(0001)", "r²SCAN": 3.66, "PBEsol": 4.09, "RPBE": 3.37}], "agreement": {"margin": 0.05, "all methods": {"on_each_member's_sign": {"agree": 6, "disagree": 0}, "on_each_pair's_order": {"agree": 14, "disagree": 0, "too_close_to_tell": 1}}, "PBEsol against r²SCAN": {"on_each_member's_sign": {"agree": 6, "disagree": 0}, "on_each_pair's_order": {"agree": 15, "disagree": 0}, "mean_difference": 0.208, "mean_absolute_difference_as_percent_of_the_mean_size": 8.3, "mean_absolute_difference_in_changes_between_members_as_percent_of_their_mean_size": 25.4}, "RPBE against r²SCAN": {"on_each_member's_sign": {"agree": 6, "disagree": 0}, "on_each_pair's_order": {"agree": 14, "disagree": 0, "too_close_to_tell": 1}, "mean_difference": -0.255, "mean_absolute_difference_as_percent_of_the_mean_size": 7.8, "mean_absolute_difference_in_changes_between_members_as_percent_of_their_mean_size": 5.0}}}, {"quantity": "segregation energy of the lowest state, in eV (negative where it's bound)", "methods_and_checks": ["r²SCAN forms and saddles in the DFT code, from a learned potential's search, with the other methods as single points on those structures, scaled to their own lattices. They're at 0 K, with one defect in a small periodic cell. Each activation energy counts from the lowest state in its own cell, so an interface that binds the mover can have a higher one than the crystal and still carry more. H, B, C, N and O were made to travel only as interstitials. Guests weren't tried inside the liner or cap. This sort missed its lab check, of activation energies along wires' interfaces. Differences between liners or caps were off by 0.39 eV, or 128% of their measured size. Real liners and caps are often amorphous, and ours are crystals."], "members": [{"member": "coincidence interface of Ir(111) with N-terminated TiN(111)", "r²SCAN": -1.37, "RPBE": -1.2}, {"member": "coincidence interface of Ir(111) with O-terminated α-quartz SiO2(0001)", "r²SCAN": -2.92, "PBEsol": -2.51, "RPBE": -2.36}, {"member": "coincidence interface of Ir(111) with Si-terminated 3C-SiC(111)", "r²SCAN": -0.19, "PBEsol": -0.24, "RPBE": -0.18}, {"member": "coincidence interface of Ir(111) with Ta-terminated WC-type TaN(0001)", "r²SCAN": 0.13, "PBEsol": 0.11, "RPBE": 0.12}, {"member": "coincidence interface of Ir(111) with Ti-terminated TiN(111)", "note": "For Ti in place of Ir, with one Ir vacancy, at the interface: the host can rebuild around it into a structure that is 0.92 eV lower in r²SCAN, at the relaxations' settings. That was set aside, so its forms here are only metastable, and a route through rebuilt ones might have a lower top.", "r²SCAN": 0.18, "PBEsol": 0.14, "RPBE": 0.15}, {"member": "coincidence interface of Ir(111) with β-Si3N4(0001)", "r²SCAN": -0.73, "PBEsol": -0.78, "RPBE": -0.66}]}, {"quantity": "activation energy in the easiest direction less the perfect crystal's, in eV", "methods_and_checks": ["r²SCAN forms and saddles in the DFT code, from a learned potential's search, with the other methods as single points on those structures, scaled to their own lattices. They're at 0 K, with one defect in a small periodic cell. Each activation energy counts from the lowest state in its own cell, so an interface that binds the mover can have a higher one than the crystal and still carry more. H, B, C, N and O were made to travel only as interstitials. Guests weren't tried inside the liner or cap. This sort missed its lab check, of activation energies along wires' interfaces. Differences between liners or caps were off by 0.39 eV, or 128% of their measured size. Real liners and caps are often amorphous, and ours are crystals."], "members": [{"member": "coincidence interface of Ir(111) with N-terminated TiN(111)", "r²SCAN": -2.08, "PBEsol": -2.3, "RPBE": -1.97}, {"member": "coincidence interface of Ir(111) with O-terminated α-quartz SiO2(0001)", "r²SCAN": -2.28, "PBEsol": -2.84, "RPBE": -2.29}, {"member": "coincidence interface of Ir(111) with Si-terminated 3C-SiC(111)", "r²SCAN": -0.34, "PBEsol": -0.44, "RPBE": -0.34}, {"member": "coincidence interface of Ir(111) with Ta-terminated WC-type TaN(0001)", "r²SCAN": -0.85, "PBEsol": -0.91, "RPBE": -0.82}, {"member": "coincidence interface of Ir(111) with Ti-terminated TiN(111)", "note": "For Ti in place of Ir, with one Ir vacancy, at the interface: the host can rebuild around it into a structure that is 0.92 eV lower in r²SCAN, at the relaxations' settings. That was set aside, so its forms here are only metastable, and a route through rebuilt ones might have a lower top.", "r²SCAN": -0.57, "PBEsol": -0.64, "RPBE": -0.55}, {"member": "coincidence interface of Ir(111) with β-Si3N4(0001)", "r²SCAN": -0.77, "PBEsol": -0.7, "RPBE": -0.79}], "agreement": {"margin": 0.05, "all methods": {"on_each_member's_sign": {"agree": 6, "disagree": 0}, "on_each_pair's_order": {"agree": 14, "disagree": 0, "too_close_to_tell": 1}}, "PBEsol against r²SCAN": {"on_each_member's_sign": {"agree": 6, "disagree": 0}, "on_each_pair's_order": {"agree": 15, "disagree": 0}, "mean_difference": -0.157, "mean_absolute_difference_as_percent_of_the_mean_size": 15.7, "mean_absolute_difference_in_changes_between_members_as_percent_of_their_mean_size": 25.6}, "RPBE against r²SCAN": {"on_each_member's_sign": {"agree": 6, "disagree": 0}, "on_each_pair's_order": {"agree": 14, "disagree": 0, "too_close_to_tell": 1}, "mean_difference": 0.0217, "mean_absolute_difference_as_percent_of_the_mean_size": 2.8, "mean_absolute_difference_in_changes_between_members_as_percent_of_their_mean_size": 5.5}}}, {"quantity": "activation energy of that mover's dilute flux in the easiest direction less the perfect crystal's, in eV (with the segregation energy counted)", "methods_and_checks": ["r²SCAN forms and saddles in the DFT code, from a learned potential's search, with the other methods as single points on those structures, scaled to their own lattices. They're at 0 K, with one defect in a small periodic cell. Each activation energy counts from the lowest state in its own cell, so an interface that binds the mover can have a higher one than the crystal and still carry more. H, B, C, N and O were made to travel only as interstitials. Guests weren't tried inside the liner or cap. This sort missed its lab check, of activation energies along wires' interfaces. Differences between liners or caps were off by 0.39 eV, or 128% of their measured size. Real liners and caps are often amorphous, and ours are crystals."], "members": [{"member": "coincidence interface of Ir(111) with N-terminated TiN(111)", "r²SCAN": -3.44, "PBEsol": -4.14, "RPBE": -3.16}, {"member": "coincidence interface of Ir(111) with O-terminated α-quartz SiO2(0001)", "r²SCAN": -5.21, "PBEsol": -5.35, "RPBE": -4.65}, {"member": "coincidence interface of Ir(111) with Si-terminated 3C-SiC(111)", "r²SCAN": -0.53, "PBEsol": -0.68, "RPBE": -0.52}, {"member": "coincidence interface of Ir(111) with Ta-terminated WC-type TaN(0001)", "r²SCAN": -0.72, "PBEsol": -0.8, "RPBE": -0.71}, {"member": "coincidence interface of Ir(111) with Ti-terminated TiN(111)", "note": "For Ti in place of Ir, with one Ir vacancy, at the interface: the host can rebuild around it into a structure that is 0.92 eV lower in r²SCAN, at the relaxations' settings. That was set aside, so its forms here are only metastable, and a route through rebuilt ones might have a lower top.", "r²SCAN": -0.39, "PBEsol": -0.5, "RPBE": -0.41}, {"member": "coincidence interface of Ir(111) with β-Si3N4(0001)", "r²SCAN": -1.5, "PBEsol": -1.48, "RPBE": -1.45}], "agreement": {"margin": 0.05, "all methods": {"on_each_member's_sign": {"agree": 6, "disagree": 0}, "on_each_pair's_order": {"agree": 15, "disagree": 0}}, "PBEsol against r²SCAN": {"on_each_member's_sign": {"agree": 6, "disagree": 0}, "on_each_pair's_order": {"agree": 15, "disagree": 0}, "mean_difference": -0.193, "mean_absolute_difference_as_percent_of_the_mean_size": 10.2, "mean_absolute_difference_in_changes_between_members_as_percent_of_their_mean_size": 11.4}, "RPBE against r²SCAN": {"on_each_member's_sign": {"agree": 6, "disagree": 0}, "on_each_pair's_order": {"agree": 15, "disagree": 0}, "mean_difference": 0.148, "mean_absolute_difference_as_percent_of_the_mean_size": 7.9, "mean_absolute_difference_in_changes_between_members_as_percent_of_their_mean_size": 11.2}}}]}